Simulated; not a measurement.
{"property": "segregation of a dopant, solute or vacancy to a planar fault", "host": "Mo", "host_structure": "bcc", "fault": "coherent twin boundary on (1 1 2)", "guest": "Ga on a site of Mo", "series": ["Guests on sites of Mo at the coherent twin boundary on (1 1 2) in bcc Mo"], "definition": "A segregation energy is that of the cell with the guest at a site, less that with it at the reference, 9.0 Å from the fault's middle. A negative one means that the fault binds the guest. The crystal is mirrored across the boundary.", "method": "r²SCAN, with plane waves and PAW, in a fixed periodic cell of 168 sites, in which the faults lie 18 Å apart and the guest 8.9 Å from its images. The learned potential PET-MAD, which knows no charge, relaxed 15 starts, with the guest or its neighbours pushed off each site. r²SCAN relaxed every atom, from each ideal site, keeping each start's symmetry, with each grain's centre held sideways. The plane waves faded out smoothly about a cutoff of 450 eV, with Gaussian smearing of 0.2 eV, and energies are taken to zero width. It was relaxed on 4×4×1 k-points, and its energy is on 7×7×2. The DFT code's search for lower electronic states ran on each final structure, on the coarser mesh, and included magnetic ones. PBEsol and RPBE repeated the main sites as single points on r²SCAN's structures, at 300 and 300 eV. The structures were scaled by 0.993 for PBEsol and 1.008 for RPBE, which brings the pure host to that functional's own volume. There is no spin–orbit coupling, and no vibration or temperature. Neighbours are listed out to 3.33 Å, or to 1.22 times the nearest one's distance if that is more.", "known_errors": "These segregation energies haven't been checked against measurements. Wider or longer cells, or denser k-meshes, moved the energies of ten substitutional solutes in nonmagnetic elemental metals by 0.005 eV (5%) on average, and at most by 0.02. Larger cells weren't tried in compounds. A search with three times the starts and no symmetry changed one of 13 cases drawn at random, none of them an interstitial, by over 0.01 eV. That was Ni in TiN, by 0.06, which can leave its site in several directions. A metal's expansion is an estimate, corrected by the finer mesh's stress and a guessed stiffness, and can differ by 0.05 Å from its relaxed structure's.", "segregation_energy_on_the_site_nearest_the_fault's_middle_eV": {"r2SCAN": -0.017, "PBEsol": 0.002, "RPBE": -0.007}, "agreement": "A method is within 0.01 of zero, so the sign is unsure. They span 0.019, or 219% of their mean size.", "lowest_site_near_the_fault": {"height_ang": -1.36, "segregation_energy_eV": {"r2SCAN": -0.174, "PBEsol": -0.143, "RPBE": -0.145}}, "sites": [{"height_ang": 0.0, "segregation_energy_eV": {"r2SCAN": -0.017, "PBEsol": 0.002, "RPBE": -0.007}, "r2SCAN": {"without_the_guest": {"neighbours_ang": "2 Mo at 2.729, 2 Mo at 2.762, 4 Mo at 2.767, 4 Mo at 3.171, 2 Mo at 3.186", "bader_charge_e": 0.0}, "neighbours_ang": "1 Mo at 2.749, 2 Mo at 2.756, 1 Mo at 2.790, 4 Mo at 2.795, 4 Mo at 3.106, 2 Mo at 3.205", "move_off_the_site_ang": 0.06, "bader_charge_e": -0.23, "segregation_on_the_coarser_mesh_eV": -0.009}}, {"height_ang": -1.36, "segregation_energy_eV": {"r2SCAN": -0.174, "PBEsol": -0.143, "RPBE": -0.145}, "r2SCAN": {"without_the_guest": {"neighbours_ang": "1 Mo at 2.698, 3 Mo at 2.711, 2 Mo at 2.729, 2 Mo at 2.767, 1 Mo at 3.130, 2 Mo at 3.143, 2 Mo at 3.171", "bader_charge_e": -0.02}, "neighbours_ang": "1 Mo at 2.692, 1 Mo at 2.709, 2 Mo at 2.721, 1 Mo at 2.758, 1 Mo at 2.773, 2 Mo at 2.806, 1 Mo at 3.036, 2 Mo at 3.097, 2 Mo at 3.143", "move_off_the_site_ang": 0.04, "bader_charge_e": -0.26, "segregation_on_the_coarser_mesh_eV": -0.193}}, {"height_ang": -2.61, "segregation_energy_eV": {"r2SCAN": 0.073}, "r2SCAN": {"without_the_guest": {"neighbours_ang": "2 Mo at 2.711, 1 Mo at 2.719, 2 Mo at 2.729, 2 Mo at 2.734, 1 Mo at 2.762, 4 Mo at 3.143, 1 Mo at 3.150, 1 Mo at 3.186", "bader_charge_e": 0.01}, "neighbours_ang": "2 Mo at 2.751, 2 Mo at 2.757, 4 Mo at 2.773, 2 Mo at 3.087, 2 Mo at 3.103, 1 Mo at 3.119, 1 Mo at 3.158", "move_off_the_site_ang": 0.01, "bader_charge_e": -0.22, "segregation_on_the_coarser_mesh_eV": 0.06}}, {"height_ang": -7.75, "segregation_energy_eV": {"r2SCAN": 0.022}, "r2SCAN": {"without_the_guest": {"neighbours_ang": "7 Mo at 2.728, 1 Mo at 2.735, 6 Mo at 3.150", "bader_charge_e": 0.0}, "neighbours_ang": "3 Mo at 2.759, 5 Mo at 2.764, 6 Mo at 3.111", "move_off_the_site_ang": 0.0, "bader_charge_e": -0.22, "segregation_on_the_coarser_mesh_eV": 0.014}}, {"height_ang": -9.04, "role": "the reference", "stands_at_eV": 0.0, "r2SCAN": {"without_the_guest": {"neighbours_ang": "8 Mo at 2.728, 6 Mo at 3.150", "bader_charge_e": 0.0}, "neighbours_ang": "2 Mo at 2.755, 6 Mo at 2.764, 6 Mo at 3.110", "move_off_the_site_ang": 0.0, "bader_charge_e": -0.21}}], "relaxation_volume_at_the_reference_from_the_cell's_pressure_r2SCAN_ang3": -1.2, "clean_fault_r2SCAN": {"energy_mJ_per_m2": 637, "expansion_along_the_normal_ang": 0.07, "volume_for_each_site_ang3": 15.7}, "perfect_crystal_r2SCAN": {"space_group": "Im-3m (229)", "unstrained_cell_to_which_the_indices_refer": {"a_ang": 3.151, "b_ang": 3.151, "c_ang": 3.151, "alpha": 90.0, "beta": 90.0, "gamma": 90.0}, "bulk_modulus_at_fixed_shape_and_sites_GPa": 272}, "structures_r2SCAN": {"about": "The atoms are those nearest the guest, in Å from it, with z along the fault's normal.", "cell_ang": [[0.0, -8.912, 0.0], [8.186, 4.456, 0.0], [0.0, 0.0, 36.151]], "at_a_height_of_0.0_ang": ["Ga 0.000 0.000 0.000", "Mo -2.749 0.000 0.000", "Mo -0.837 0.000 -2.626", "Mo -0.837 0.000 2.626", "Mo 2.790 0.000 0.000", "Mo 0.988 -2.234 -1.358", "Mo 0.988 -2.234 1.358", "Mo 0.988 2.234 -1.358", "Mo 0.988 2.234 1.358", "Mo -1.731 2.206 -1.338", "Mo -1.731 2.206 1.338", "Mo -1.731 -2.206 -1.338", "Mo -1.731 -2.206 1.338", "Mo 1.874 0.000 -2.600", "Mo 1.874 0.000 2.600", "Mo -3.579 0.000 -2.612", "Mo -3.579 0.000 2.612", "Mo 0.051 4.456 0.000", "Mo 0.086 -2.234 -3.902", "Mo 0.086 -2.234 3.902", "Mo 0.086 2.234 -3.902", "Mo 0.086 2.234 3.902", "Mo 3.714 -2.221 -1.357", "Mo 3.714 -2.221 1.357", "Mo 3.714 2.221 -1.357", "Mo 3.714 2.221 1.357"], "at_the_reference": ["Ga 0.000 0.000 0.000", "Mo -0.913 0.000 -2.599", "Mo 0.913 0.000 2.599", "Mo 2.761 0.000 -0.002", "Mo -2.761 0.000 0.002", "Mo -0.923 2.259 1.299", "Mo 0.923 2.259 -1.299", "Mo -0.923 -2.259 1.299", "Mo 0.923 -2.259 -1.299", "Mo -1.798 2.197 -1.268", "Mo 1.798 2.197 1.268", "Mo -1.798 -2.197 -1.268", "Mo 1.798 -2.197 1.268", "Mo -1.798 0.000 2.540", "Mo 1.798 0.000 -2.540", "Mo 0.000 -4.456 0.000", "Mo -3.642 -2.230 1.287", "Mo 3.642 2.230 -1.287", "Mo -3.642 2.230 1.287", "Mo 3.642 -2.230 -1.287", "Mo 0.001 2.235 3.863", "Mo -0.001 2.235 -3.863", "Mo 3.647 0.000 2.571", "Mo 0.001 -2.235 3.863", "Mo -0.001 -2.235 -3.863", "Mo -3.647 0.000 -2.571"]}, "run_times": ["r²SCAN relaxation of the perfect crystal, in the DFT code (1 atoms): 13 s on 8 vCPUs (AMD EPYC).", "a search of a boundary's structures on the learned potential PET-MAD (28 atoms): 36 s on 16 vCPUs (Intel Xeon).", "r²SCAN relaxation of a fault, with single points of it and of the perfect crystal, in the DFT code, in which at least one calculation stopped for want of memory (28 atoms): 1,728 s on 16 vCPUs (AMD EPYC).", "a search of a guest's sites and forms on the learned potential PET-MAD (168 atoms): 50 s on 16 vCPUs (AMD EPYC 9755).", "r²SCAN runs of the wide cell without a guest, in the DFT code, 2 runs (168 atoms): 207 to 1,948 s each on 16 vCPUs (AMD EPYC).", "r²SCAN relaxation and single point of a guest at one site, in the DFT code, 5 runs (168 atoms): 84 to 102 s each on one H100.", "PBEsol search for the perfect crystal's volume, in the DFT code (1 atoms): 5 s on 8 vCPUs (AMD EPYC).", "PBEsol single points on r²SCAN's structures, in the DFT code, 3 runs (168 atoms): 28 to 35 s each on one H100.", "RPBE search for the perfect crystal's volume, in the DFT code (1 atoms): 6 s on 8 vCPUs (AMD EPYC).", "RPBE single points on r²SCAN's structures, in the DFT code, 3 runs (168 atoms): 27 to 36 s each on one H100."]}